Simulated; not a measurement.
{"series": "Ordered monolayers: R = 11-aminoundecyl; R–PO(OH)₂ → RPO₃H* + H*", "what_changes": "the face", "about": "These values are gathered from the members' own records, and the series may have further members that aren't given here. A pair of members is compared in the methods that have both. The methods disagree on it if two put it in opposite orders, each by more than any stated margin, and it's otherwise too close to tell if one is within that margin. Signs are counted likewise. A percentage is null where the mean size is within the margin. Agreement between methods doesn't show that they're right.", "quantities": [{"quantity": "the energy of the equation, per molecule, in eV", "methods_and_checks": ["Plane-wave PAW DFT in VASP 6.6.1, at 0 K with no vibrations. rev-vdW-DF2 relaxed the structures, and r²SCAN+rVV10, optB88-vdW and BEEF-vdW are single points on those. Each member's value is that of its density nearest to close packing, of up to three, leaving out any so crowded that a sparser layer is over 0.1 eV lower per molecule and lower even per area, and if possible any with an unbound molecule. Its note gives that density, which also moves its values. These calculations missed our marks against measured monolayers, as their changes of work function are off by 69 to 87%, mostly too negative, and their energies are unchecked. A second, harder search of 55 random layers found a packing over 0.1 eV lower for 3 of them, by up to 0.3 eV (16%). It moved their changes of work function, which depend strongly on the packing, by about 0.14 eV (12%) on average, and by up to 1.6 eV."], "members": [{"member": "bare AlN(10-10)", "note": "At 4.32 molecules per nm². Protons moved as it relaxed. In each cell the molecules have given 4 to the face, where by the equation they give 2. The values are of the relaxed structure. The molecules have pulled 1 Al a cell out of the face, so they may go on to etch it.", "rev-vdW-DF2": -6.51, "r²SCAN+rVV10": -6.93, "optB88-vdW": -7.13, "BEEF-vdW": -6.03}, {"member": "bare Cu₂O(111)", "note": "At 3.23 molecules per nm². One of the face's Cu has moved by 1.4 Å under the layer, and the values include that change of the face.", "rev-vdW-DF2": -3.03, "r²SCAN+rVV10": -3.18, "optB88-vdW": -3.52, "BEEF-vdW": -2.73}, {"member": "bare GaN(10-10)", "note": "At 4.06 molecules per nm². Protons moved as it relaxed. In each cell the molecules have given 3 to the face, where by the equation they give 2. The values are of the relaxed structure.", "rev-vdW-DF2": -5.22, "r²SCAN+rVV10": -5.58, "optB88-vdW": -5.8, "BEEF-vdW": -4.71}, {"member": "bare anatase TiO₂(101)", "note": "At 5.17 molecules per nm². Protons moved as it relaxed. In each cell the molecules have given 1 to the face, where by the equation they give 2. The values are of the relaxed structure.", "rev-vdW-DF2": -2.84, "r²SCAN+rVV10": -3.07, "optB88-vdW": -3.4, "BEEF-vdW": -1.99}, {"member": "bare monoclinic HfO₂(-111)", "note": "At 4.58 molecules per nm². A proton has passed between the cell's heads, which hold 0 and 2 acidic H, so the equation gives only their average form.", "rev-vdW-DF2": -3.56, "r²SCAN+rVV10": -3.87, "optB88-vdW": -4.08, "BEEF-vdW": -2.61}, {"member": "bare monoclinic HfO₂(001)", "note": "At 3.79 molecules per nm².", "rev-vdW-DF2": -4.29, "r²SCAN+rVV10": -4.68, "optB88-vdW": -4.85, "BEEF-vdW": -3.31}, {"member": "bare monoclinic WO₃(001)", "note": "At 3.69 molecules per nm². Protons moved as it relaxed. In each cell the molecules have given none to the face, where by the equation they give 2. The values are of the relaxed structure.", "rev-vdW-DF2": -2.8, "r²SCAN+rVV10": -2.98, "optB88-vdW": -3.36, "BEEF-vdW": -2.04}, {"member": "bare monoclinic ZrO₂(-111)", "note": "At 4.51 molecules per nm². A proton has passed between the cell's heads, which hold 0 and 2 acidic H, so the equation gives only their average form.", "rev-vdW-DF2": -3.44, "r²SCAN+rVV10": -3.72, "optB88-vdW": -3.96, "BEEF-vdW": -2.55}, {"member": "bare rutile SnO₂(110)", "note": "At 3.11 molecules per nm². A proton has passed between the cell's heads, which hold 0 and 2 acidic H, so the equation gives only their average form.", "rev-vdW-DF2": -4.19, "r²SCAN+rVV10": -4.65, "optB88-vdW": -4.72, "BEEF-vdW": -3.46}, {"member": "bare rutile TiO₂(110)", "note": "At 3.49 molecules per nm². Protons moved as it relaxed. In each cell the molecules have given 1 to the face, where by the equation they give 2. The values are of the relaxed structure.", "rev-vdW-DF2": -3.3, "r²SCAN+rVV10": -3.58, "optB88-vdW": -3.86, "BEEF-vdW": -2.52}, {"member": "bare wurtzite ZnO(10-10)", "note": "At 3.98 molecules per nm². A proton has passed between the cell's heads, which hold 0 and 2 acidic H, so the equation gives only their average form.", "rev-vdW-DF2": -3.81, "r²SCAN+rVV10": -4.06, "optB88-vdW": -4.35, "BEEF-vdW": -3.27}, {"member": "bare α-Al₂O₃(0001)", "note": "At 5.11 molecules per nm². Protons moved as it relaxed. In each cell the molecules have given 2 to the face, where by the equation they give 1. The values are of the relaxed structure. One of the face's Al has moved by 1.9 Å under the layer, and the values include that change of the face.", "rev-vdW-DF2": -4.3, "r²SCAN+rVV10": -4.67, "optB88-vdW": -4.9, "BEEF-vdW": -3.4}], "agreement": {"margin": 0.1, "all methods": {"on_each_member's_sign": {"agree": 12, "disagree": 0}, "on_each_pair's_order": {"agree": 55, "disagree": 4, "too_close_to_tell": 7}}, "r²SCAN+rVV10 against rev-vdW-DF2": {"on_each_member's_sign": {"agree": 12, "disagree": 0}, "on_each_pair's_order": {"agree": 62, "disagree": 0, "too_close_to_tell": 4}, "mean_difference": -0.307, "mean_absolute_difference_as_percent_of_the_mean_size": 7.8, "mean_absolute_difference_in_changes_between_members_as_percent_of_their_mean_size": 9.6}, "optB88-vdW against rev-vdW-DF2": {"on_each_member's_sign": {"agree": 12, "disagree": 0}, "on_each_pair's_order": {"agree": 62, "disagree": 0, "too_close_to_tell": 4}, "mean_difference": -0.553, "mean_absolute_difference_as_percent_of_the_mean_size": 14.0, "mean_absolute_difference_in_changes_between_members_as_percent_of_their_mean_size": 3.5}, "BEEF-vdW against rev-vdW-DF2": {"on_each_member's_sign": {"agree": 12, "disagree": 0}, "on_each_pair's_order": {"agree": 55, "disagree": 3, "too_close_to_tell": 8}, "mean_difference": 0.723, "mean_absolute_difference_as_percent_of_the_mean_size": 18.3, "mean_absolute_difference_in_changes_between_members_as_percent_of_their_mean_size": 21.1}}}, {"quantity": "the change of work function, in eV", "methods_and_checks": ["Plane-wave PAW DFT in VASP 6.6.1, at 0 K with no vibrations. rev-vdW-DF2 relaxed the structures, and r²SCAN+rVV10, optB88-vdW and BEEF-vdW are single points on those. Each member's value is that of its density nearest to close packing, of up to three, leaving out any so crowded that a sparser layer is over 0.1 eV lower per molecule and lower even per area, and if possible any with an unbound molecule. Its note gives that density, which also moves its values. These calculations missed our marks against measured monolayers, as their changes of work function are off by 69 to 87%, mostly too negative, and their energies are unchecked. A second, harder search of 55 random layers found a packing over 0.1 eV lower for 3 of them, by up to 0.3 eV (16%). It moved their changes of work function, which depend strongly on the packing, by about 0.14 eV (12%) on average, and by up to 1.6 eV."], "members": [{"member": "bare AlN(10-10)", "note": "At 4.32 molecules per nm². Protons moved as it relaxed. In each cell the molecules have given 4 to the face, where by the equation they give 2. The values are of the relaxed structure. The molecules have pulled 1 Al a cell out of the face, so they may go on to etch it.", "rev-vdW-DF2": -1.66, "r²SCAN+rVV10": -1.61, "optB88-vdW": -1.65, "BEEF-vdW": -1.49}, {"member": "bare Cu₂O(111)", "note": "At 3.23 molecules per nm². One of the face's Cu has moved by 1.4 Å under the layer, and the values include that change of the face.", "rev-vdW-DF2": -1.54, "r²SCAN+rVV10": -1.54, "optB88-vdW": -1.53, "BEEF-vdW": -1.38}, {"member": "bare GaN(10-10)", "note": "At 4.06 molecules per nm². Protons moved as it relaxed. In each cell the molecules have given 3 to the face, where by the equation they give 2. The values are of the relaxed structure.", "rev-vdW-DF2": 0.26, "r²SCAN+rVV10": 0.37, "optB88-vdW": 0.29, "BEEF-vdW": 0.46}, {"member": "bare anatase TiO₂(101)", "note": "At 5.17 molecules per nm². Protons moved as it relaxed. In each cell the molecules have given 1 to the face, where by the equation they give 2. The values are of the relaxed structure.", "rev-vdW-DF2": -1.82, "r²SCAN+rVV10": -1.82, "optB88-vdW": -1.82, "BEEF-vdW": -1.76}, {"member": "bare monoclinic HfO₂(-111)", "note": "At 4.58 molecules per nm². A proton has passed between the cell's heads, which hold 0 and 2 acidic H, so the equation gives only their average form.", "rev-vdW-DF2": -1.85, "r²SCAN+rVV10": -1.82, "optB88-vdW": -1.84, "BEEF-vdW": -1.73}, {"member": "bare monoclinic HfO₂(001)", "note": "At 3.79 molecules per nm².", "rev-vdW-DF2": -2.78, "r²SCAN+rVV10": -2.81, "optB88-vdW": -2.78, "BEEF-vdW": -2.71}, {"member": "bare monoclinic WO₃(001)", "note": "At 3.69 molecules per nm². Protons moved as it relaxed. In each cell the molecules have given none to the face, where by the equation they give 2. The values are of the relaxed structure.", "rev-vdW-DF2": -1.72, "r²SCAN+rVV10": -1.74, "optB88-vdW": -1.73, "BEEF-vdW": -1.72}, {"member": "bare monoclinic ZrO₂(-111)", "note": "At 4.51 molecules per nm². A proton has passed between the cell's heads, which hold 0 and 2 acidic H, so the equation gives only their average form.", "rev-vdW-DF2": -1.21, "r²SCAN+rVV10": -1.16, "optB88-vdW": -1.2, "BEEF-vdW": -1.09}, {"member": "bare rutile SnO₂(110)", "note": "At 3.11 molecules per nm². A proton has passed between the cell's heads, which hold 0 and 2 acidic H, so the equation gives only their average form.", "rev-vdW-DF2": -1.36, "r²SCAN+rVV10": -1.4, "optB88-vdW": -1.36, "BEEF-vdW": -1.29}, {"member": "bare rutile TiO₂(110)", "note": "At 3.49 molecules per nm². Protons moved as it relaxed. In each cell the molecules have given 1 to the face, where by the equation they give 2. The values are of the relaxed structure.", "rev-vdW-DF2": -2.3, "r²SCAN+rVV10": -2.33, "optB88-vdW": -2.3, "BEEF-vdW": -2.21}, {"member": "bare wurtzite ZnO(10-10)", "note": "At 3.98 molecules per nm². A proton has passed between the cell's heads, which hold 0 and 2 acidic H, so the equation gives only their average form.", "rev-vdW-DF2": -0.87, "r²SCAN+rVV10": -0.77, "optB88-vdW": -0.86, "BEEF-vdW": -0.71}, {"member": "bare α-Al₂O₃(0001)", "note": "At 5.11 molecules per nm². Protons moved as it relaxed. In each cell the molecules have given 2 to the face, where by the equation they give 1. The values are of the relaxed structure. One of the face's Al has moved by 1.9 Å under the layer, and the values include that change of the face.", "rev-vdW-DF2": -0.34, "r²SCAN+rVV10": -0.21, "optB88-vdW": -0.32, "BEEF-vdW": -0.18}], "agreement": {"margin": 0.3, "all methods": {"on_each_member's_sign": {"agree": 10, "disagree": 0, "too_close_to_tell": 2}, "on_each_pair's_order": {"agree": 52, "disagree": 0, "too_close_to_tell": 14}}, "r²SCAN+rVV10 against rev-vdW-DF2": {"on_each_member's_sign": {"agree": 10, "disagree": 0, "too_close_to_tell": 2}, "on_each_pair's_order": {"agree": 53, "disagree": 0, "too_close_to_tell": 13}, "mean_difference": 0.0292, "mean_absolute_difference_as_percent_of_the_mean_size": 3.3, "mean_absolute_difference_in_changes_between_members_as_percent_of_their_mean_size": 7.3}, "optB88-vdW against rev-vdW-DF2": {"on_each_member's_sign": {"agree": 11, "disagree": 0, "too_close_to_tell": 1}, "on_each_pair's_order": {"agree": 54, "disagree": 0, "too_close_to_tell": 12}, "mean_difference": 0.0075, "mean_absolute_difference_as_percent_of_the_mean_size": 0.6, "mean_absolute_difference_in_changes_between_members_as_percent_of_their_mean_size": 1.2}, "BEEF-vdW against rev-vdW-DF2": {"on_each_member's_sign": {"agree": 10, "disagree": 0, "too_close_to_tell": 2}, "on_each_pair's_order": {"agree": 53, "disagree": 0, "too_close_to_tell": 13}, "mean_difference": 0.115, "mean_absolute_difference_as_percent_of_the_mean_size": 7.8, "mean_absolute_difference_in_changes_between_members_as_percent_of_their_mean_size": 7.2}}}]}